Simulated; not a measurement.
{"series": "Pairs of As on a site of C with a defect between the sites in diamond, at the charge +1", "what_changes": "the partner", "about": "These values are gathered from the members' own records, and the series may have further members that aren't given here. A pair of members is compared in the methods that have both. The methods disagree on it if two put it in opposite orders, each by more than any stated margin, and it's otherwise too close to tell if one is within that margin. Signs are counted likewise. A percentage is null where the mean size is within the margin. Agreement between methods doesn't show that they're right.", "quantities": [{"quantity": "the relaxation volume with the Fermi level tied to the conduction band's edge, in Å³", "methods_and_checks": ["Plane-wave PAW DFT, from supercells' stresses, with each method on its own lattice. Against measurements, and as a share of their mean size, HSE06 missed the volumes of 12 dopants in Si, Ge, GaAs and diamond by 20% on average, the pressure shifts of 16 levels in Si, Ge, GaAs and InP by 19%, and the traceless dipoles of 6 defects in Si and diamond by 26%, with every clear sign right. Most of those levels' shifts are largely the band's own. No other host was checked, and so no oxide or nitride."], "members": [{"member": "an interstitial C", "HSE06": 21.8, "DD-r²SCAN": 22.0, "r²SCAN": 22.4}, {"member": "an interstitial H", "note": "In the search this pair lay above its separated parts at every Fermi level, so it isn't bound, and would last only while they can't move.", "HSE06": 16.6, "DD-r²SCAN": 16.7, "r²SCAN": 17.0}], "agreement": {"margin": 0.7, "all methods": {"on_each_member's_sign": {"agree": 2, "disagree": 0}, "on_each_pair's_order": {"agree": 1, "disagree": 0}}, "DD-r²SCAN against HSE06": {"on_each_member's_sign": {"agree": 2, "disagree": 0}, "on_each_pair's_order": {"agree": 1, "disagree": 0}, "mean_difference": 0.15, "mean_absolute_difference_as_percent_of_the_mean_size": 0.8, "mean_absolute_difference_in_changes_between_members_as_percent_of_their_mean_size": 1.9}, "r²SCAN against HSE06": {"on_each_member's_sign": {"agree": 2, "disagree": 0}, "on_each_pair's_order": {"agree": 1, "disagree": 0}, "mean_difference": 0.5, "mean_absolute_difference_as_percent_of_the_mean_size": 2.6, "mean_absolute_difference_in_changes_between_members_as_percent_of_their_mean_size": 3.8}}}]}